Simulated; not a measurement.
{"property": "how strain changes a hop's barrier", "host": "germanium", "formula": "Ge", "defect": "an interstitial Ti", "symbol": "Ti_i", "charges": [2], "method": "Plane-wave PAW DFT, as the runs below name it.", "no_result": "The saddle search stopped at step 2 on a point that it couldn't confirm as either a saddle or a minimum.", "run_times": ["r²SCAN relaxation and search for lower states of the perfect supercell, in the DFT code (256 atoms): 252 s on 32 vCPUs (AMD EPYC).", "r²SCAN relaxation and search for lower states, in the DFT code (257 atoms): 2,505 s on 32 vCPUs (Intel Xeon).", "r²SCAN relaxations and searches for lower states under strain of the perfect supercell, in the DFT code, 4 runs (256 atoms): 372 to 753 s each on 32 vCPUs (AMD EPYC).", "r²SCAN relaxations and searches for lower states under strain, in the DFT code (257 atoms): 11,113 s on 32 vCPUs (AMD EPYC).", "r²SCAN saddle search and search for lower states, in the DFT code, 2 runs: 3,175 to 3,756 s each on 32 vCPUs (AMD EPYC, Intel Xeon)."]}